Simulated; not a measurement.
{"material": "R-3m PdCoO₂(0001) on R-3m MgB₉N(0001)", "family": "metals on semiconductors and insulators", "design": {"substrate": "MgB9N", "film": "PdCoO2", "fit": 1}, "method": "One abrupt interface between two stoichiometric slabs in vacuum, at 0 K, with the film strained to the substrate. Indices are on the axes of each space group's standard setting. Each crystal was relaxed beforehand in r²SCAN+rVV10 in VASP. The learned potential PET-MAD ranked its faces and endings, and with D3 chose the arrangement, and but for magnetic metals and some other magnets set the film's thinning and inner displacements and each slab's far face, which DFT holds as they are. r²SCAN+rVV10 in our DFT code (PAW, 480 eV, dipole correction) relaxed up to 6 Å on each side of the interface, and the same atoms of each slab alone, for up to three pairs of endings. The values are those of the pair with the highest work of separation less the cost of its two cuts, which is the potential's less what the bare slabs gain in DFT. Band edges are those of the unstrained bulk crystals in HSE06, plus any spin–orbit shift from r²SCAN in VASP, lined up by the atoms' potentials in each slab's middle, and followed to the interface along any field there.", "check_against_measurements": {"summary": "The barriers were compared with published measurements on 249 pairs, whatever face was measured and with a pair's two barriers related by its measured gap, and were 0.45 eV off for electrons and 0.53 for holes (root mean square), with the largest misses on wide gaps. Their differences between two substrates under one metal beat predicting none, though for electrons only narrowly without the gaps of over 5 eV, but those between two metals on one substrate didn't: they were 0.44 eV off against 0.38, though 70% of those measured at 0.2 eV or more had the right sign. The works were compared with those of 62 pairs, mostly from liquid drops on ceramics or glass and then raised by 28% (the median by which the solid metals' calculated surface energies exceed their liquids' measured surface tensions), and were 0.76 J/m² too high on average, most of all on nitrides, SiC and diamond, and their differences were worse than predicting none (1.04 against 0.54 J/m²). The dipole is unchecked. Where two metals' barriers were calculated to differ by 0.65 eV or more, the measured difference was typically a third of that, so a ranking of metals is the calculation's, and may not hold in real contacts. The 25 electron barriers that were calculated at 0.6 eV or less, with 1.5 eV or more for holes, were 0.5 eV too low on average. About a fifth of the library was added after this comparison: most of its magnets, ordered alloys and semimetals, every crystal of over 24 atoms, and those with Pr, Nd or a noble gas. Eleven electron barriers with those metals, seven of them Cr's, were then 0.77 eV off, or 0.43 without Cr on BN, which was 2.2 eV too low. Three more were stopped unfinished.", "properties": {"electron barrier": {"bar": "missed, with an error in a change of substrate of 0.63 eV, against a bar of 0.40 and 1.31 for predicting no change", "least_change_taken_as_resolved": "0.65 eV"}, "hole barrier": {"bar": "missed, with an error in a change of substrate of 0.80 eV, against a bar of 0.40 and 1.71 for predicting no change", "least_change_taken_as_resolved": "0.8 eV"}}, "failed": {"a barrier's change between two metals on one substrate": "an error of 0.44 eV, against a bar of 0.40 and 0.38 for predicting no change", "work of separation": "an error in a change of 1.04 J/m², against a bar of 0.45 and 0.54 for predicting no change"}}, "known_limit": "Against measurements of liquid metals on crystals with a gap, this method's works of separation did worse than predicting no change. They are those of ideal, clean faces, and can be many times the measured ones, above all on diamond, SiC and nitrides. Our DFT code often warns that a k-mesh, which is shifted off Γ, lacks the crystal's symmetry. For 107 bulk crystals with that warning, the HSE06 gaps were within 0.1 eV of VASP's. Its effect on the slabs is untested.", "warnings": ["Nothing tests how far the two crystals would react in time, or whether this interface could be grown. Other faces, endings or oxygen contents can give very different values."], "caution": "Some of these results are doubtful; see the notes after them.", "substrate": {"formula": "MgB9N", "space_group": "R-3m", "lattice_lengths_A": [5.476, 5.476, 19.963], "face": "(0001)", "cells_in_the_ending": 1, "outer_planes_before_relaxing": "MgB₃, B₃ at 1.4 Å, N at 2.1 Å, B₃ at 2.4 Å", "on_the_relaxed_bare_face": "each element's outermost atom lies at a depth of 0.0 Å for B, 0.0 Å for Mg and 2.1 Å for N", "hse06_gap_eV": 2.35, "r2scan_rvv10_gap_without_spin_orbit_coupling_eV": 1.86, "spin_orbit_coupling_included": false, "bare_ionisation_energy_eV": 5.43, "bare_electron_affinity_eV": 3.08}, "film": {"formula": "PdCoO2", "space_group": "R-3m", "lattice_lengths_A": [2.817, 2.817, 17.74], "face": "(0001)", "cells_in_the_ending": 1, "outer_planes_before_relaxing": "Pd, O at 2.0 Å, Co at 3.0 Å", "on_the_relaxed_bare_face": "each element's outermost atom lies at a depth of 0.0 Å for Pd, 2.1 Å for O and 3.1 Å for Co", "note": "The lattice lengths are the unstrained crystal's, and the bare levels the strained film's.", "bare_work_function_eV": 4.73}, "fit": "4 cells of PdCoO₂(0001) on 1 of MgB₉N(0001), with [11-20] along [1-210], in 26.0 Å² and 98 atoms; the film is strained by −2.8% and −2.8% in the plane and +1.4% along its normal", "values": {"electron_barrier_eV": 1.25, "hole_barrier_eV": 1.11, "work_of_separation_J_per_m2": 5.39, "shortest_distance_across_A": 2.19, "interface_dipole_eV": 0.4}, "standard_errors": {"work_of_separation_J_per_m2": 0.24, "electron_barrier_eV": 0.16, "hole_barrier_eV": 0.16, "interface_dipole_eV": 1.75, "shortest_distance_across_A": 0.37}, "definitions": {"electron_barrier_eV": "The substrate's conduction edge less the Fermi level.", "hole_barrier_eV": "The Fermi level less the substrate's valence edge.", "work_of_separation_J_per_m2": "The energy to part the interface into two relaxed slabs, with the film still strained.", "shortest_distance_across_A": "The shortest distance between an atom of the substrate and one of the film.", "interface_dipole_eV": "How far joining raises the film's levels against the substrate's, from where a common vacuum level puts them.", "standard_errors": "Rough allowances for tied endings, a field in a slab, charge in r²SCAN's bands or a semimetal's gap on the k-mesh. They aren't statistical, and leave out the method's own error."}, "search": ["the learned potential PET-MAD, with D3's dispersion, relaxed 32 placings of 2 pairs of endings, and has a work of separation of 5.09 J/m² for this one", "MgB₉N ends, before relaxing and in one cell of its face, in MgB₃, B₃ at 1.4 Å, N at 2.1 Å, B₃ at 2.4 Å", "PdCoO₂ ends, before relaxing and in one cell of its face, in Pd, O at 2.0 Å, Co at 3.0 Å"], "other_endings": ["in the same DFT with PdCoO₂ ending in O, Co at 1.0 Å, O at 1.9 Å, which ranks 0.52 J/m² behind: electron barrier 0.92 eV, hole barrier 1.43 eV, dipole +3.91 eV and work of separation 4.90 J/m², with a bare work function of 7.91 eV for PdCoO₂ and O–B nearest across (its joined cell's furthest atom, of Mg, moved 0.56 Å; less sure, for a field in a slab and states deep in a bare slab's gap)", "another pair of endings ties with the first, in this ranking or in the potential's alone, so its values could have come first"], "bonding": "shortest distance across 2.19 Å (Pd–B, the film's atom first); contacts within 1.17 times their covalent radii and 0.7 Å of both atoms' shortest: Pd–B 23.1 per nm² at 2.19–2.20 Å, Pd–Mg 11.6 per nm² at 2.53–2.54 Å", "structure": {"cell_A": [[5.476, 0.0, 0.0], [-2.738, 4.742, 0.0], [0.0, 0.0, 44.8]], "symbols": "Mg B B B B B B N B B B B B B N B B B B B B Mg Mg B B B B B B N B B B B B B N B B B B B B Mg Mg B B B B B B N B B B B B B N B B B B B B Mg O Co O Pd O Co O Pd O Co O Pd O Co O Pd O Co O Pd O Co O Pd O Co O Pd O Co O Pd", "substrate_atoms": 66, "positions_from_the_learned_potential_A": [[5.45, 0.01, 7.22], [3.55, 2.05, 7.32], [1.94, 2.05, 7.33], [2.74, 0.66, 7.33], [-0.87, 2.66, 8.47], [0.87, 2.66, 8.47], [0.0, 4.17, 8.47], [-2.74, 4.74, 9.29], [1.45, 4.0, 9.56], [-1.45, 4.0, 9.56], [0.0, 1.49, 9.56], [4.02, 2.32, 10.17], [1.46, 2.32, 10.17], [2.74, 0.1, 10.17], [2.74, 1.58, 10.52], [0.88, 3.67, 11.22], [-0.88, 3.67, 11.22], [0.0, 2.14, 11.22], [1.87, 4.24, 12.47], [-1.87, 4.24, 12.47], [-0.0, 1.01, 12.47], [2.74, 1.58, 12.61], [-0.0, 3.16, 13.77], [0.87, 0.5, 13.91], [4.6, 0.5, 13.91], [2.74, 3.74, 13.91], [1.85, 1.07, 15.17], [3.62, 1.07, 15.17], [2.74, 2.6, 15.17], [-0.0, 3.16, 15.86], [-1.28, 2.42, 16.2], [1.28, 2.42, 16.2], [-0.0, 4.64, 16.2], [1.28, 0.74, 16.84], [4.19, 0.74, 16.84], [2.74, 3.26, 16.84], [0.0, 0.0, 17.18], [3.62, 2.09, 17.87], [1.85, 2.09, 17.87], [2.74, 0.56, 17.87], [-0.87, 2.66, 19.12], [0.87, 2.66, 19.12], [-0.0, 4.17, 19.12], [0.0, 0.0, 19.27], [2.74, 1.58, 20.43], [0.87, 3.66, 20.57], [-0.87, 3.66, 20.57], [-0.0, 2.16, 20.57], [1.86, 4.24, 21.81], [-1.86, 4.24, 21.81], [-0.0, 1.01, 21.81], [2.74, 1.58, 22.52], [1.45, 0.84, 22.86], [4.02, 0.84, 22.86], [2.74, 3.06, 22.86], [1.29, 3.91, 23.48], [-1.29, 3.91, 23.48], [-0.0, 1.67, 23.48], [-0.0, 3.16, 23.7], [0.91, 0.52, 24.55], [4.57, 0.52, 24.55], [2.74, 3.69, 24.55], [1.83, 1.06, 25.92], [3.64, 1.06, 25.92], [2.73, 2.62, 25.92], [0.01, 3.16, 25.69], [-0.01, 1.58, 37.58], [1.35, 2.36, 36.68], [2.72, 3.15, 35.66], [2.72, 3.15, 33.69], [2.73, 3.15, 31.71], [-0.01, 1.56, 30.71], [1.34, 2.37, 29.74], [1.4, 2.35, 27.65], [2.72, 1.58, 37.58], [4.09, 2.36, 36.68], [-0.01, 3.15, 35.66], [-0.01, 3.15, 33.69], [-0.01, 3.15, 31.71], [2.73, 1.57, 30.71], [-1.37, 2.37, 29.74], [4.07, 2.35, 27.64], [-1.38, 3.95, 37.58], [-0.01, 4.74, 36.68], [4.09, 0.78, 35.66], [4.09, 0.78, 33.69], [4.09, 0.78, 31.71], [-1.39, 3.94, 30.71], [-0.01, 4.71, 29.74], [2.74, 0.04, 27.65], [1.36, 3.95, 37.58], [2.72, 4.74, 36.68], [1.36, 0.78, 35.66], [1.36, 0.78, 33.69], [1.36, 0.78, 31.71], [1.36, 3.94, 30.72], [2.73, 4.73, 29.74], [2.73, 4.74, 26.96]], "relaxed_positions_A": [[5.45, 0.01, 7.22], [3.55, 2.05, 7.32], [1.94, 2.05, 7.33], [2.74, 0.66, 7.33], [-0.87, 2.66, 8.47], [0.87, 2.66, 8.47], [0.0, 4.17, 8.47], [-2.74, 4.74, 9.29], [1.45, 4.0, 9.56], [-1.45, 4.0, 9.56], [0.0, 1.49, 9.56], [4.02, 2.32, 10.17], [1.46, 2.32, 10.17], [2.74, 0.1, 10.17], [2.74, 1.58, 10.52], [0.88, 3.67, 11.22], [-0.88, 3.67, 11.22], [0.0, 2.14, 11.22], [1.87, 4.24, 12.47], [-1.87, 4.24, 12.47], [0.0, 1.01, 12.47], [2.74, 1.58, 12.61], [0.0, 3.16, 13.77], [0.87, 0.5, 13.91], [4.6, 0.5, 13.91], [2.74, 3.74, 13.91], [1.85, 1.07, 15.17], [3.62, 1.07, 15.17], [2.74, 2.6, 15.17], [0.0, 3.16, 15.86], [-1.28, 2.42, 16.2], [1.28, 2.42, 16.2], [0.0, 4.64, 16.2], [1.28, 0.74, 16.84], [4.19, 0.74, 16.84], [2.74, 3.26, 16.84], [0.0, 0.0, 17.18], [3.62, 2.09, 17.87], [1.85, 2.09, 17.87], [2.74, 0.56, 17.87], [-0.87, 2.66, 19.12], [0.87, 2.66, 19.12], [0.0, 4.17, 19.12], [0.0, 0.0, 19.27], [2.74, 1.58, 20.43], [0.87, 3.66, 20.57], [-0.87, 3.66, 20.57], [0.0, 2.16, 20.57], [1.86, 4.24, 21.82], [-1.86, 4.24, 21.81], [-0.0, 1.01, 21.82], [2.74, 1.58, 22.52], [1.45, 0.84, 22.85], [4.02, 0.84, 22.86], [2.74, 3.06, 22.85], [1.29, 3.9, 23.48], [-1.29, 3.9, 23.48], [0.0, 1.67, 23.48], [0.0, 3.16, 23.7], [0.9, 0.52, 24.55], [4.58, 0.52, 24.56], [2.74, 3.7, 24.55], [1.86, 1.07, 25.87], [3.61, 1.07, 25.88], [2.74, 2.59, 25.87], [-0.01, 3.16, 25.67], [0.0, 1.58, 37.57], [1.37, 2.37, 36.67], [2.74, 3.16, 35.65], [2.74, 3.16, 33.68], [2.74, 3.15, 31.68], [0.0, 1.57, 30.69], [1.36, 2.37, 29.7], [1.42, 2.34, 27.61], [2.74, 1.58, 37.57], [4.11, 2.37, 36.67], [0.0, 3.16, 35.65], [0.0, 3.16, 33.68], [0.0, 3.15, 31.69], [2.74, 1.57, 30.69], [-1.35, 2.37, 29.7], [4.06, 2.34, 27.61], [-1.37, 3.95, 37.57], [0.0, 4.74, 36.67], [4.11, 0.79, 35.65], [4.11, 0.79, 33.68], [4.11, 0.78, 31.68], [-1.36, 3.94, 30.69], [0.0, 4.72, 29.7], [2.74, 0.05, 27.61], [1.37, 3.95, 37.57], [2.74, 4.74, 36.67], [1.37, 0.79, 35.65], [1.37, 0.79, 33.68], [1.37, 0.78, 31.68], [1.37, 3.94, 30.69], [2.74, 4.73, 29.68], [2.73, 4.74, 27.45]], "largest_force_eV_per_A": 0.043}, "notes_on_the_results": {"warnings": ["The slab of MgB₉N carries a field, by which its levels are put 0.24 eV lower at the interface than in its middle. The values are less sure for that.", "Alone, the slab of MgB₉N has states deep in its gap, as a face that isn't fully reconstructed does. Its bare levels, the dipole and the work may therefore be far from a real surface's, and so may the line-up where the crystals hardly bond."]}, "run_times": ["structure search with the learned potential PET-MAD and D3 (98 atoms): 181 s on 16 vCPUs (AMD EPYC).", "r²SCAN+rVV10 potentials and edges of a bulk crystal in our DFT code (22 atoms): 4 s on 16 vCPUs (AMD EPYC).", "HSE06 band edges of a bulk crystal in our DFT code (22 atoms): 10 s on 16 vCPUs (Intel Xeon).", "r²SCAN+rVV10 relaxation of a slab in our DFT code, 5 runs (32 to 98 atoms): 72 to 723 s each on 16 vCPUs (Intel Xeon).", "r²SCAN+rVV10 single point of a slab in our DFT code, 5 runs (32 to 98 atoms): 91 to 245 s each on 16 vCPUs (Intel Xeon)."]}